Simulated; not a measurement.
{"series": "Adsorption of the monoaminosilanes on fluorinated β-Ga₂O₃(010), with 2.9 terminal F and 8.7 bridging F per nm²", "what_changes": "the amino group", "about": "These values are gathered from the members' own records, and the series may have further members that aren't given here. A pair of members is compared in the methods that have both. The methods disagree on it if two put it in opposite orders, each by more than any stated margin, and it's otherwise too close to tell if one is within that margin. Signs are counted likewise. A percentage is null where the mean size is within the margin. Agreement between methods doesn't show that they're right.", "quantities": [{"quantity": "adsorption energy, in eV", "methods_and_checks": ["Plane-wave PAW DFT, with one adsorbate in a periodic slab's cell. A learned potential proposed the poses, r²SCAN+rVV10 relaxed the best, and the other functionals took its lowest structure, which they relaxed again on metals and left as it was elsewhere, so another form may be lower in them. Each value is for the lowest structure found in which the adsorbate stays whole, counted from the clean slab and the free adsorbate, and is negative for binding. A member that reacted in every start, or in effect in its lowest structure, is missing. Reactions weren't searched for and no barrier was calculated, so a member with no remark on a lower product may be only metastable too. Members can also differ in their cell, as each one's coverage shows, and unlike surfaces in their slab's thickness and in how fully they're ended."], "members": [{"member": "SiH3(NMe2)", "note": "0.7 per nm²; N bonded to the surface's Ga at 2.03 Å; counted from a metastable form of the clean slab; its class is unchecked against measurements", "r²SCAN+rVV10": -1.8, "rev-vdW-DF2": -1.49, "RPBE-D3": -1.22, "HSE06-D3": -1.67, "ωB97M-V": -1.71}, {"member": "SiH3(NiPr2)", "note": "0.7 per nm²; H bonded to the surface's Ga at 1.70 Å; counted from a metastable form of the clean slab; the search also met a lower product of a reaction, at -2.06 eV in r²SCAN+rVV10; its class is unchecked against measurements", "r²SCAN+rVV10": -1.43, "rev-vdW-DF2": -1.26, "RPBE-D3": -1.16, "HSE06-D3": -1.35, "ωB97M-V": -1.3}, {"member": "SiH3(NSi2H6)", "note": "0.7 per nm²; H bonded to the surface's Ga at 1.78 Å; counted from a metastable form of the clean slab; the search also met a lower product of a reaction, at -1.79 eV in r²SCAN+rVV10; its class is unchecked against measurements", "r²SCAN+rVV10": -1.31, "rev-vdW-DF2": -1.1, "RPBE-D3": -0.94, "HSE06-D3": -1.3, "ωB97M-V": -1.23}], "agreement": {"margin": 0.05, "all methods": {"on_each_member's_sign": {"agree": 3, "disagree": 0}, "on_each_pair's_order": {"agree": 2, "disagree": 0, "too_close_to_tell": 1}}, "rev-vdW-DF2 against r²SCAN+rVV10": {"on_each_member's_sign": {"agree": 3, "disagree": 0}, "on_each_pair's_order": {"agree": 3, "disagree": 0}, "mean_difference": 0.23, "mean_absolute_difference_as_percent_of_the_mean_size": 15.2, "mean_absolute_difference_in_changes_between_members_as_percent_of_their_mean_size": 28.6}, "RPBE-D3 against r²SCAN+rVV10": {"on_each_member's_sign": {"agree": 3, "disagree": 0}, "on_each_pair's_order": {"agree": 3, "disagree": 0}, "mean_difference": 0.407, "mean_absolute_difference_as_percent_of_the_mean_size": 26.9, "mean_absolute_difference_in_changes_between_members_as_percent_of_their_mean_size": 63.3}, "HSE06-D3 against r²SCAN+rVV10": {"on_each_member's_sign": {"agree": 3, "disagree": 0}, "on_each_pair's_order": {"agree": 2, "disagree": 0, "too_close_to_tell": 1}, "mean_difference": 0.0733, "mean_absolute_difference_as_percent_of_the_mean_size": 4.8, "mean_absolute_difference_in_changes_between_members_as_percent_of_their_mean_size": 24.5}, "ωB97M-V against r²SCAN+rVV10": {"on_each_member's_sign": {"agree": 3, "disagree": 0}, "on_each_pair's_order": {"agree": 3, "disagree": 0}, "mean_difference": 0.1, "mean_absolute_difference_as_percent_of_the_mean_size": 6.6, "mean_absolute_difference_in_changes_between_members_as_percent_of_their_mean_size": 10.2}}}]}